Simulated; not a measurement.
{"series": "Wet etching by F⁻, with 3 further water molecules: Si(NH₂)₂ in a ring of NH and SiH₂", "what_changes": "the ring's size", "about": "These values are gathered from the members' own records, and the series may have further members that aren't given here. A pair of members is compared in the methods that have both. The methods disagree on it if two put it in opposite orders, each by more than any stated margin, and it's otherwise too close to tell if one is within that margin. Signs are counted likewise. A percentage is null where the mean size is within the margin. Agreement between methods doesn't show that they're right.", "quantities": [{"quantity": "the free-energy barrier at 25 °C, in kJ/mol, as the largest rise from the separate reactants, their complex or an intermediate", "methods_and_checks": ["Each cluster is a free molecule, whose name gives the bond that breaks after a dash, or as atoms 1 and 2 of its SMILES, and one step's rate isn't a film's etch rate. The functionals' values are def2-TZVPD single points by PySCF 2.15.1, in SMD water unless another continuum is named, on B3LYP-D4's structures, which a learned potential proposed, and with B3LYP-D4's vibrations. Any CCSD(T) is Psi4 1.11's DLPNO, with MP2's correction to the basis limit and ωB97M-V's solvation. The separate reactants are the cluster alone, and the etchant with its waters, each at 1 mol/L but for water, which is pure. Every method's barrier is along the path whose top is the lowest found by ωB97M-V, though it may start from a minimum beside that path, and every method's highest free energy is on that same path, which needn't be the lowest by the other methods. These calculations missed their check against measurements. ωB97M-V's barriers are 13 kJ/mol (17%) off on average for molecules in water, and order 49 of 53 clearly different pairs rightly, but its differences are about as far off as the measured ones are large. Against films' etch rates it's 27 kJ/mol (30%) off for Si, Ge and their compounds, and 44 (54%) too low for metals' oxides. It orders only 24 of 35 clear pairs of films rightly, and wrongly makes nitride faster than silica in dilute HF, and Ge slower than Si in H₂O₂."], "members": [{"member": "Si(NH₂)₂–NH in the ring Si(NH₂)₂NH(SiH₂NH)", "note": "Associative.", "ωB97M-V": 54.7, "PBE0-D3(BJ)": 57.3, "r²SCAN-D4": 49.5, "LC-ωPBE-D3(BJ)": 60.2, "CCSD(T)": 61.9, "ωB97M-V in C-PCM": 57.9}, {"member": "Si(NH₂)₂–NH in the ring Si(NH₂)₂NH(SiH₂NH)₂", "note": "Associative.", "ωB97M-V": 78.5, "PBE0-D3(BJ)": 78.3, "r²SCAN-D4": 69.7, "LC-ωPBE-D3(BJ)": 83.4, "ωB97M-V in C-PCM": 83.4}, {"member": "Si(NH₂)₂–NH in the ring Si(NH₂)₂NH(SiH₂NH)₃", "note": "Associative.", "ωB97M-V": 88.7, "PBE0-D3(BJ)": 85.4, "r²SCAN-D4": 74.8, "LC-ωPBE-D3(BJ)": 92.6, "ωB97M-V in C-PCM": 86.0}], "agreement": {"margin": 4.0, "all methods": {"on_each_member's_sign": {"agree": 3, "disagree": 0}, "on_each_pair's_order": {"agree": 2, "disagree": 0, "too_close_to_tell": 1}}, "PBE0-D3(BJ) against ωB97M-V": {"on_each_member's_sign": {"agree": 3, "disagree": 0}, "on_each_pair's_order": {"agree": 3, "disagree": 0}, "mean_difference": -0.3, "mean_absolute_difference_as_percent_of_the_mean_size": 2.7, "mean_absolute_difference_in_changes_between_members_as_percent_of_their_mean_size": 17.4}, "r²SCAN-D4 against ωB97M-V": {"on_each_member's_sign": {"agree": 3, "disagree": 0}, "on_each_pair's_order": {"agree": 3, "disagree": 0}, "mean_difference": -9.3, "mean_absolute_difference_as_percent_of_the_mean_size": 12.6, "mean_absolute_difference_in_changes_between_members_as_percent_of_their_mean_size": 25.6}, "LC-ωPBE-D3(BJ) against ωB97M-V": {"on_each_member's_sign": {"agree": 3, "disagree": 0}, "on_each_pair's_order": {"agree": 3, "disagree": 0}, "mean_difference": 4.77, "mean_absolute_difference_as_percent_of_the_mean_size": 6.4, "mean_absolute_difference_in_changes_between_members_as_percent_of_their_mean_size": 4.7}, "ωB97M-V in C-PCM against ωB97M-V": {"on_each_member's_sign": {"agree": 3, "disagree": 0}, "on_each_pair's_order": {"agree": 2, "disagree": 0, "too_close_to_tell": 1}, "mean_difference": 1.8, "mean_absolute_difference_as_percent_of_the_mean_size": 4.9, "mean_absolute_difference_in_changes_between_members_as_percent_of_their_mean_size": 22.4}}}, {"quantity": "the path's highest free energy above the separate reactants at 25 °C, in kJ/mol", "methods_and_checks": ["Each cluster is a free molecule, whose name gives the bond that breaks after a dash, or as atoms 1 and 2 of its SMILES, and one step's rate isn't a film's etch rate. The functionals' values are def2-TZVPD single points by PySCF 2.15.1, in SMD water unless another continuum is named, on B3LYP-D4's structures, which a learned potential proposed, and with B3LYP-D4's vibrations. Any CCSD(T) is Psi4 1.11's DLPNO, with MP2's correction to the basis limit and ωB97M-V's solvation. The separate reactants are the cluster alone, and the etchant with its waters, each at 1 mol/L but for water, which is pure. Every method's barrier is along the path whose top is the lowest found by ωB97M-V, though it may start from a minimum beside that path, and every method's highest free energy is on that same path, which needn't be the lowest by the other methods. These calculations missed their check against measurements. ωB97M-V's barriers are 13 kJ/mol (17%) off on average for molecules in water, and order 49 of 53 clearly different pairs rightly, but its differences are about as far off as the measured ones are large. Against films' etch rates it's 27 kJ/mol (30%) off for Si, Ge and their compounds, and 44 (54%) too low for metals' oxides. It orders only 24 of 35 clear pairs of films rightly, and wrongly makes nitride faster than silica in dilute HF, and Ge slower than Si in H₂O₂."], "members": [{"member": "Si(NH₂)₂–NH in the ring Si(NH₂)₂NH(SiH₂NH)", "ωB97M-V": 54.7, "PBE0-D3(BJ)": 57.3, "r²SCAN-D4": 49.5, "LC-ωPBE-D3(BJ)": 60.2, "CCSD(T)": 61.9, "ωB97M-V in C-PCM": 57.9}, {"member": "Si(NH₂)₂–NH in the ring Si(NH₂)₂NH(SiH₂NH)₂", "ωB97M-V": 78.5, "PBE0-D3(BJ)": 78.3, "r²SCAN-D4": 69.7, "LC-ωPBE-D3(BJ)": 83.4, "ωB97M-V in C-PCM": 83.4}, {"member": "Si(NH₂)₂–NH in the ring Si(NH₂)₂NH(SiH₂NH)₃", "ωB97M-V": 88.7, "PBE0-D3(BJ)": 85.4, "r²SCAN-D4": 74.8, "LC-ωPBE-D3(BJ)": 92.6, "ωB97M-V in C-PCM": 86.0}], "agreement": {"margin": 4.0, "all methods": {"on_each_member's_sign": {"agree": 3, "disagree": 0}, "on_each_pair's_order": {"agree": 2, "disagree": 0, "too_close_to_tell": 1}}, "PBE0-D3(BJ) against ωB97M-V": {"on_each_member's_sign": {"agree": 3, "disagree": 0}, "on_each_pair's_order": {"agree": 3, "disagree": 0}, "mean_difference": -0.3, "mean_absolute_difference_as_percent_of_the_mean_size": 2.7, "mean_absolute_difference_in_changes_between_members_as_percent_of_their_mean_size": 17.4}, "r²SCAN-D4 against ωB97M-V": {"on_each_member's_sign": {"agree": 3, "disagree": 0}, "on_each_pair's_order": {"agree": 3, "disagree": 0}, "mean_difference": -9.3, "mean_absolute_difference_as_percent_of_the_mean_size": 12.6, "mean_absolute_difference_in_changes_between_members_as_percent_of_their_mean_size": 25.6}, "LC-ωPBE-D3(BJ) against ωB97M-V": {"on_each_member's_sign": {"agree": 3, "disagree": 0}, "on_each_pair's_order": {"agree": 3, "disagree": 0}, "mean_difference": 4.77, "mean_absolute_difference_as_percent_of_the_mean_size": 6.4, "mean_absolute_difference_in_changes_between_members_as_percent_of_their_mean_size": 4.7}, "ωB97M-V in C-PCM against ωB97M-V": {"on_each_member's_sign": {"agree": 3, "disagree": 0}, "on_each_pair's_order": {"agree": 2, "disagree": 0, "too_close_to_tell": 1}, "mean_difference": 1.8, "mean_absolute_difference_as_percent_of_the_mean_size": 4.9, "mean_absolute_difference_in_changes_between_members_as_percent_of_their_mean_size": 22.4}}}]}